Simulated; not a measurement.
{"reaction": "MoI4 + CH3OH → MoH(CH3O)I4", "what": "Oxidative addition in the gas: the metal inserts into the O–H bond of CH3OH.", "about": "One reaction of two uncharged molecules in the gas. The first is a precursor for atomic layer or chemical vapour deposition, a fragment of one or the product of its earlier exchanges, and the other a co-reactant, etchant, by-product or radical that it may meet. Such reactions run where doses overlap, and are only analogues of those on a surface. The reaction was listed by rule, so the same pair may react faster in another way, and its molecules may never have been made. Each is taken as a monomer, though some, such as BH3 and many of Al's, dimerise. Formulas show which atoms are joined, and no multiple bonds.", "method": {"program": "PySCF 2.15.1, in Gaussian basis sets with density fitting. Elements beyond Kr have scalar-relativistic core potentials, and lighter ones no relativity.", "search": "The learned potential OrbMol-v2 searched each molecule's shapes, conformers and spins. It sought the path from random guesses with the bonds half made, and by drawing the free molecules together, and followed each saddle down on both sides. Isomers of one complex are taken to interconvert freely.", "structures": "The lowest few forms of each molecule and the lowest path's saddles were relaxed in ωB97X-D3(BJ), in def2-TZVP with def2-SVP on C and H. So were that path's intermediates, and the reactants' complex and the deepest one where the potential binds them by over 34 kJ/mol, in one whole spin. That functional also gave the harmonic vibrations (by finite differences), the dipoles, the Mayer bond orders and the Hirshfeld charges, whose free atoms are spherical, spin-restricted Hartree–Fock ones.", "energies": "Single points on those structures in def2-TZVPD, with no counterpoise correction. ωB97M-V is the main method, and each molecule has the spin that is lowest in it. Open shells are unrestricted, and so is a singlet saddle, pair's complex or molecule with a partly filled d shell, where ωB97X-D3(BJ) finds that lower. Those states were tested for stability only in that functional, from which the others start. The d⁰ molecules of Cr, Ru and Os were tested too, unless a doubt says otherwise, but are taken as open shells only where all four functionals prefer that by 8 kJ/mol or more, since exact exchange favours it. Other singlet molecules are restricted and untested. r²SCAN has no exact exchange, and usually puts barriers too low. Spin–orbit coupling is left out, but for the levels of free O, OH and halogen atoms, which are from separate first-order PBE0 runs in our DFT code.", "CCSD(T)": "On restricted Hartree–Fock orbitals with a frozen core, in def2-TZVPP, plus MP2's change on going to def2-QZVPP. It isn't extrapolated to a complete basis. Transition metals' outer s and p shells, and the d shells of Ga to Br and In to I, are correlated in these valence bases with no counterpoise correction, which overbinds their saddles and complexes (by up to 26 kJ/mol, or 39%, in a few tests in MP2).", "thermal_terms": "Ideal gases at 1 bar, of rigid rotors with unscaled harmonic vibrations, each in one conformer. The entropy of modes under about 100 cm⁻¹ is damped by Grimme's formula. All the methods share these terms.", "rates": "Transition-state theory from the free reactants over each saddle, with Eckart's tunnelling. That is in series with their meeting, as hard spheres 5 Å across, and with the products' parting, by detailed balance with such a meeting (or for a single product, with its falling apart at kT/h). They're forward rates, in the limit of high pressure, with any complex in a steady state. An error of 10 kJ/mol changes one eightfold at 300 °C. The shared entropies' error can be tenfold too, and isn't in the spread."}, "known_errors": ["Against measurements on small molecules, ωB97M-V missed three of our five marks. Its reaction enthalpies are off by 7 kJ/mol on average (8%) in 27 cases with no transition metal, which passed, and by 20 (24%) in 14 with one, which missed. Its 16 rates of abstraction are off threefold on average, which passed. Its 12 other rates are off twentyfold, and their changes between like cases by 106%, which missed. The worst are its only two of transition metals: Ti(NMe2)4 with NH3 is ten million times too slow, for no known reason, and Fe(CO)4 with H2, which changes spin, 20,000 times too fast. Its 20 activation energies are off by 7 kJ/mol (42%), which missed. In that order CCSD(T), which lacks that Ti case, is off by 6%, 16%, elevenfold, eightfold and 21%. Four more cases have no calculated rate. Nearly all the rates are of silanes and germanes, and none is of Mo, W, Ru, Rh or Ir, nor of an exchange between centres, a silylation, an addition to an oxo or a transfer of O.", "In 47 random cases with a rate, most of them small, a separate search from other random starts gave one over ten times higher in 1 (2%), by 300,000 times, and over ten times lower in 2.", "DFT refines only the potential's lowest saddle for a stage, unless that fails. "], "molecules": {"MoI4": {"spin": "triplet", "other_spins_over_it_kJ_mol": {"singlet, as one determinant that mixes spins (⟨S²⟩ is 1.01 in ωB97M-V), so the pure spin's gap can be twice this": {"ωB97M-V": 33.4, "PW6B95-D3(BJ)": 30.6, "PBE0-D3(BJ)": 33.5, "r²SCAN-D4": 39.8}}, "charges_e": ["Mo +0.34"], "dipole_D": 0.0, "symmetry_number": 12}, "CH3OH": {"spin": "singlet", "reacting_bonds": ["O–H 0.96 Å, order 0.98"], "charges_e": ["O -0.26"], "dipole_D": 1.78, "symmetry_number": 1}, "MoH(CH3O)I4": {"spin": "singlet", "reacting_bonds": ["Mo–O 1.78 Å, order 1.18", "Mo–H 1.69 Å, order 0.62"], "charges_e": ["Mo +0.47"], "dipole_D": 4.17, "symmetry_number": 1}}, "the_parted_bond_in_the_product": "O–H 2.31 Å, order 0.00", "reaction_enthalpy_at_298_K_kJ_mol": {"ωB97M-V": 87.9, "PW6B95-D3(BJ)": 74.2, "PBE0-D3(BJ)": 73.5, "r²SCAN-D4": 56.6, "CCSD(T)": 60.1, "range": "31.3 kJ/mol, 44% of their mean size", "signs": "agree"}, "of_which_zero_point_kJ_mol": -5.0, "reaction_entropy_at_298_K_J_mol_K": -152.4, "ωB97M-V_reaction_free_energy_at_1_bar_kJ_mol": {"100 °C": 145.3, "200 °C": 161.1, "300 °C": 176.7, "400 °C": 192.2}, "paths": [{"whole_spin": "singlet", "tries": 216, "path": "The lowest found. A lower one may exist.", "another_search": "Those tries were in two searches, of which the other found no path.", "stages": [{"saddle_between": "the reactants' complex and the product, by descents in DFT", "imaginary_mode_cm-1": "838i", "enthalpy_over_the_free_reactants_at_298_K_kJ_mol": {"ωB97M-V": 201.1, "PW6B95-D3(BJ)": 175.7, "PBE0-D3(BJ)": 174.8, "r²SCAN-D4": 153.2, "range": "47.9 kJ/mol, 27% of their mean size", "signs": "agree"}, "of_which_zero_point_kJ_mol": -12.7, "entropy_at_298_K_J_mol_K": -155.0, "parting": ["O–H 1.59 Å, order 0.13"], "forming": ["Mo–O 2.03 Å, order 0.74", "Mo–H 1.68 Å, order 0.62"], "charge_on_the_first_reactants_atoms_e": 0.07, "spin_on_them": -0.33, "structure_Å": "Mo 0.00 0.00 0.00; I -0.51 0.33 2.51; I 1.06 -2.21 -0.86; I -2.38 -0.90 -0.50; I -0.22 2.03 -1.53; C 2.31 1.78 1.04; H 1.66 2.13 1.86; H 2.24 2.53 0.22; H 3.35 1.70 1.37; O 1.88 0.53 0.55; H 1.42 0.01 -0.88"}]}, {"whole_spin": "triplet", "tries": 240, "path": "None was found, which doesn't show that the reaction is slow.", "lowest_complexes_found": [{"what": "the reactants' complex", "enthalpy_over_the_free_reactants_at_298_K_kJ_mol": {"ωB97M-V": -63.8, "PW6B95-D3(BJ)": -55.0, "PBE0-D3(BJ)": -54.8, "r²SCAN-D4": -49.4, "range": "14.4 kJ/mol, 26% of their mean size", "signs": "agree"}, "entropy_at_298_K_J_mol_K": -142.5, "parting": ["O–H 0.97 Å, order 0.93"], "forming": ["Mo–O 2.28 Å, order 0.27", "Mo–H 2.77 Å, order 0.00"], "charge_on_the_first_reactants_atoms_e": -0.16, "spin_on_them": 1.96}]}], "rates": {"whole_spin": "singlet", "caution": "Some of these results are doubtful; see the notes after them.", "°C": [100, 200, 300, 400], "log10_rate_constant_cm3_per_molecule_and_s": {"ωB97M-V": [-42.4, -36.3, -32.3, -29.4], "PW6B95-D3(BJ)": [-38.9, -33.5, -30.0, -27.5], "PBE0-D3(BJ)": [-38.8, -33.4, -29.9, -27.4], "r²SCAN-D4": [-35.7, -31.1, -27.9, -25.7], "range": [6.7, 5.2, 4.4, 3.7]}, "ωB97M-V_log10_chance_per_collision": [-33.0, -27.0, -23.0, -20.2], "ωB97M-V_limited_at_300_°C_by": "a saddle", "ωB97M-V_tunnelling_factor_at_the_highest_saddle": [1.6, 1.3, 1.2, 1.2], "notes_on_the_results": {"caution": ["The triplet path has no rate, and may lie lower, so the real rate may be far higher than the one given."]}}, "doubts": ["A single product has to lose its energy in collisions, so at a reactor's low pressure the rate can be far lower, or the product may fall apart in another way.", "Some of these results are doubtful; see the notes after them."], "notes_on_the_results": {"doubts": ["The singlet saddle mixes spins (⟨S²⟩ is 0.55 in ωB97M-V, for 0), so one determinant describes it poorly, and nothing was projected out.", "The rate is the singlet path's, which the reactants in their lowest spins can reach only by a change of spin. That crossing wasn't calculated, and can make it far slower.", "The triplet path has no rate, and may lie lower, so the real rate may be far higher than the one given."]}, "run_times": ["search over shapes, conformers and spins, with the learned potential OrbMol-v2, 3 runs (5 to 11 atoms): 12 to 38 s each on 4 vCPUs (AMD EPYC, Intel Xeon).", "ωB97X-D3(BJ) relaxations and vibrations, and single points in four functionals, in PySCF, 2 runs (5 to 11 atoms): 3,362 to 7,653 s each on 16 vCPUs (AMD EPYC, Intel Xeon).", "ωB97X-D3(BJ) relaxations and vibrations, and single points in four functionals, in PySCF (6 atoms): 31 s on 4 vCPUs (AMD EPYC).", "search for a reaction's path, with the learned potential OrbMol-v2, 4 runs (11 atoms): 322 to 377 s each on 16 vCPUs (AMD EPYC).", "ωB97X-D3(BJ) saddle search and vibrations, and single points in four functionals, in PySCF (11 atoms): 4,858 s on 16 vCPUs (AMD EPYC).", "ωB97X-D3(BJ) relaxation of a complex, its vibrations, and single points in four functionals, in PySCF (11 atoms): 2,091 s on 16 vCPUs (AMD EPYC).", "CCSD(T) in a triple-zeta basis, and MP2 in that and a quadruple-zeta one, in PySCF, 2 runs (5 to 11 atoms): 5,067 to 9,042 s each on 32 vCPUs (AMD EPYC).", "CCSD(T) in a triple-zeta basis, and MP2 in that and a quadruple-zeta one, in PySCF (6 atoms): 21 s on 4 vCPUs (AMD EPYC)."]}